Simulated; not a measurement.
{"what": "One Ar atom of 50 eV hits α-cristobalite SiO₂(101) with 4.9 F per nm², along the normal, as an ion from a plasma would", "aimed_at": "point 1 of an evenly scattered sequence", "series": "Other records change one of the energy, the projectile, the angle, the aim and the surface.", "method": "Born–Oppenheimer dynamics on r²SCAN forces from plane-wave PAW DFT in VASP, at a cutoff of 400 eV, with the PAW files O_GW_new, Si_GW, H_GW, F_GW_new and Ar_GW, the Γ point, Gaussian smearing of 0.08 eV and no dipole correction. Our script moved the atoms by velocity Verlet, with a varying time step. The slab was relaxed in r²SCAN, to forces of 0.03 eV/Å, and starts at rest, with no thermal or zero-point motion. The Ar arrives as a neutral atom with 50 eV far from the surface, and stands for an ion that has been neutralised on its way in. The atoms at the slab's back are on weak springs, with friction and a mass of at least 16 daltons, so that they take up the shock as a deep solid would. Atoms over 5.1 Å to the side of the first contact have a weaker friction, which takes up what would have spread sideways, unless the projectile has touched them or they're off their sites. Spin-polarised states are tried as atoms come loose. They're also tried every 70 steps while a bond is broken. If a trial's state is lower, and the atom or group that gains the moment is loose, that gets the difference back as motion, having been pulled back by too high a state. Otherwise the difference is lost. Whatever comes clear of the slab is taken out of the cell, and its energy is corrected for the rest of its way by calculating it and the slab apart. The run ends 60 fs after the last atom had 1 eV or was on its way out, or at a limit of time or steps. It goes on for up to 510 fs after the hardest collision while a halogen, or a projectile heavier than He, is driven in and most of the energy is potential, since it may then rebound. If a bond has changed, an atom other than H is over 2 Å from its place, or the slab has gained or lost an atom, it's then relaxed with its back held, which is a sudden quench.", "surface": "The slab was cut from the bulk crystal, with two sheets of tetrahedra. Its lowest layers are held at the bulk's places, and their cut bonds are capped with H. Its top was annealed with the learned potential PET-MAD-S 1.6, and r²SCAN+rVV10 then chose among several forms. For this impact it was thickened by 4.0 Å of its crystal. The cell is Si₄₈O₈₈F₈H₈, over 163 Å², and 12.2 Å thick. Here only 40 atoms count as its back, and the rest are free.", "known_errors": "This is one trajectory, and no yield or mean. The first collision changes smoothly with the aim and the energy, but what leaves and what damage stays can change wholly with a shift of a few tenths of an Å, as a real surface's vibrations would bring. The surface is undamaged, where one under a plasma is soon disordered. The electrons stay in their ground state, so an ion's neutralisation energy and any heating of the electrons are left out. Along the part of its path that lies no more than 1 Å outside the slab, Lindhard and Scharff's formula puts the projectile's loss to them at 1.5 eV (3% of its energy), which is only a rough guide for so slow an atom, and ignores the slab's gap, which should lessen it. The usual cells' sizes and frictions were tested with the learned potential NEP89 and a ZBL repulsion, on 780 impacts of Ar at 25 to 75 eV on 13 surfaces, against cells of about 800 to 1,500 atoms, which for the amorphous ones were wider but no deeper. The projectile's fate was the same in 97%, and the energy that it kept differed by a mean 0.4% of the impact's. Where either cell lost an atom off its top, both lost as many in about 70%. The counts of broken bonds differed by 28% of their mean. This sort of impact hasn't been checked against measurements.", "depths": "Depths count down from the host's top, which is the highest atom of its own elements in the slab at rest, outside any loose molecule, and are negative above that. Bonds are judged by distance.", "first_atoms_near_the_line_of_flight_in_r²SCAN": [{"atom": "F", "depth_Å": -0.9, "off_the_line_by_Å": 0.67, "bonded_to": "1 Si", "its_shortest_bond_Å": 1.58, "Bader_charge_e": -0.83}, {"atom": "Si", "depth_Å": 0.55, "off_the_line_by_Å": 1.21, "bonded_to": "3 O and 1 F", "its_shortest_bond_Å": 1.58, "Bader_charge_e": 3.24}, {"atom": "O", "depth_Å": 1.56, "off_the_line_by_Å": 0.29, "bonded_to": "2 Si", "its_shortest_bond_Å": 1.61, "Bader_charge_e": -1.61}, {"atom": "Si", "depth_Å": 1.56, "off_the_line_by_Å": 1.71, "bonded_to": "4 O", "its_shortest_bond_Å": 1.61, "Bader_charge_e": 3.23}], "outcome_in_r²SCAN": "The Ar is reflected, and keeps 2.75 eV (5.5% of its energy). Nothing else leaves within 340 fs. Once relaxed, atoms of the slab that have moved by over 1 Å: 1 O and 1 F (the deepest began 1.0 Å beneath the host's top). The furthest move is 2.42 Å. Bonds between its remaining atoms that are broken: 1 Si–O. New ones: 1 Si–F (1.66 Å).", "the_trajectory_in_r²SCAN": {"fs": 340, "steps": 170, "the_projectile's_greatest_depth_Å": 0.07, "its_closest_approaches_Å": {"F": 1.4, "O": 1.91, "Si": 1.68}, "what_came_clear": [{"what": "Ar", "through": "the top", "clear_after_fs": 169, "kinetic_energy_far_away_eV": 2.75, "degrees_from_the_normal": 10, "turned_by_degrees": 170, "cost_of_the_rest_of_its_way_when_taken_out_eV": 0.01}], "greatest_kinetic_energy_of_one_of_the_slab's_atoms_eV": {"Si": {"in_the_trajectory": 12.51, "from_a_head-on_collision_of_two_free_atoms": 48.48}, "O": {"in_the_trajectory": 5.66, "from_a_head-on_collision_of_two_free_atoms": 40.84}, "F": {"in_the_trajectory": 10.38, "from_a_head-on_collision_of_two_free_atoms": 43.68}}, "where_the_energy_is_at_the_end_eV": {"the_motion_of_all_that_left": 2.75, "the_motion_of_all_that_stayed": 11.85, "potential_energy": 17.19, "taken_up_by_friction": 19.07, "lost_by_the_total's_error": -0.85}, "some_steps": {"columns": ["fs", "the projectile's depth, Å", "its kinetic energy, eV", "its nearest atom, Å", "the slab's kinetic energy, eV", "the potential energy, eV"], "rows": [[0.8, -4.07, 50.0, "F 3.24", 0.0, -0.01], [5.0, -3.42, 49.85, "F 2.60", 0.0, 0.13], [9.2, -2.77, 48.18, "F 1.99", 0.03, 1.74], [13.4, -2.15, 38.03, "F 1.51", 1.5, 10.41], [16.1, -1.82, 27.37, "F 1.40", 6.5, 16.09], [19.2, -1.51, 20.39, "F 1.53", 13.13, 16.41], [26.6, -0.93, 19.08, "F 2.27", 22.15, 8.69], [33.4, -0.47, 15.89, "O 2.09", 21.57, 12.45], [66.1, -0.22, 1.4, "F 2.29", 16.81, 31.64], [112.8, -1.47, 2.19, "F 2.25", 18.79, 27.7], [132.6, -2.15, 2.7, "F 2.77", 18.93, 25.9], [169.2, -3.47, 2.76, "F 3.65", 19.38, 22.65], [211.2, null, null, null, 17.66, 20.82], [335.4, null, null, null, 11.33, 18.1]]}}, "the_hardest_collision": {"about": "The step with the greatest force on the projectile, before anything had left. Its potential energy counts from the slab at rest and the projectile far away, and is a single point in each method on r²SCAN's structures.", "fs": 16.1, "depth_Å": -1.82, "nearest_atom": "F", "distance_Å": 1.4, "r²SCAN_force_eV_per_Å": 45.5, "the_projectile's_kinetic_energy_eV": 27.37, "potential_energy_eV": {"r²SCAN": 16.09, "r²SCAN+rVV10": 15.97, "PBEsol": 15.51, "RPBE": 16.46, "HSE06": 16.04}, "the_methods'_spread": "0.95 eV, which is 2% of the impact's energy"}, "afterwards": {"about": "The slab was relaxed in r²SCAN to forces of 0.07 eV/Å, which can leave a few tenths of an eV of strain. The lasting energy is that of this slab, and of each atom or group that was taken out, relaxed and at rest, over the untouched slab's and the free projectile's. The other methods' are single points on r²SCAN's structures.", "lasting_energy_eV (negative is downhill)": {"r²SCAN": 3.39, "r²SCAN+rVV10": 3.37, "PBEsol": 3.08, "RPBE": 3.15}, "methods_on_its_sign": "they agree", "starting_places_with_no_like_atom_within_1_Å": "1 O and 1 F", "the_furthest_moves_of_over_1_Å": ["O from -1.84 -1.55 -0.99 to -0.32 -1.22 -2.84", "F from -0.36 -0.56 0.90 to -1.80 -1.40 -0.57"]}, "starting_structure": {"about": "36 atoms at and beneath the first contact, relaxed in r²SCAN. All places are in Cartesian Å, with x and y from the aim, and z from the host's top. The line of flight crosses x = y = 0 at z = 3.33.", "cell": [[12.857, 0.0, 0.0], [-2.052, 12.692, 0.0], [0.0, 0.0, 26.2]], "r²SCAN_gap_on_these_k-points_eV": 6.71, "atoms": ["F -0.39 3.13 1.35", "F 3.33 -0.04 1.34", "F -0.36 -0.56 0.90", "F -4.09 2.61 0.90", "F 3.37 -3.74 0.90", "O 1.12 4.71 0.00", "O -4.28 -1.64 -0.01", "O -0.55 -4.81 0.00", "O 4.85 1.53 -0.01", "Si 3.55 0.57 -0.09", "Si -0.17 3.74 -0.08", "O -1.48 4.59 -0.49", "O 2.25 1.42 -0.50", "Si -0.34 -1.16 -0.55", "Si -4.07 2.01 -0.55", "O 0.57 -2.49 -0.57", "O -3.16 0.68 -0.57", "O -1.84 -1.55 -0.99", "O 1.89 -4.73 -0.99", "Si -3.30 -0.87 -1.03", "Si 0.42 -4.04 -1.03", "O 0.01 2.56 -1.17", "O 3.73 -0.62 -1.17", "O 0.28 -0.07 -1.56", "Si 1.03 1.37 -1.56", "O -3.44 3.10 -1.56", "Si 4.75 -1.80 -1.57", "O -3.91 -0.99 -2.53", "O -0.19 -4.16 -2.53", "O 1.57 1.61 -3.06", "O -2.37 0.54 -4.01", "O 1.36 -2.64 -4.01", "O -1.25 -2.74 -4.46", "Si 1.56 1.01 -4.56", "O 2.47 -0.32 -4.65", "O 0.06 0.62 -5.05"]}, "run_times": ["r²SCAN relaxation in VASP (152 atoms): 3,633 s on 32 vCPUs (Intel Xeon).", "single points of a free atom or molecule in VASP, in several spin states (r²SCAN) (1 atoms): 32 s on 16 vCPUs (AMD EPYC).", "a leg of a r²SCAN trajectory in VASP, 2 runs (153 atoms): 4,281 to 7,254 s each on 32 vCPUs (AMD EPYC, Intel Xeon).", "single points in VASP (r²SCAN, r²SCAN+rVV10, PBEsol, RPBE), 3 runs (152 to 153 atoms): 401 to 652 s each on 32 vCPUs (AMD EPYC, Intel Xeon).", "single points of a free atom or molecule in VASP, in several spin states (r²SCAN, r²SCAN+rVV10, PBEsol, RPBE) (1 atoms): 54 s on 16 vCPUs (AMD EPYC).", "r²SCAN relaxation in VASP, after an impact (152 atoms): 2,858 s on 32 vCPUs (AMD EPYC).", "r²SCAN single point in VASP, with Bader's charges by critic2 (152 atoms): 305 s on 32 vCPUs (AMD EPYC).", "single points in VASP (r²SCAN, HSE06), 2 runs (152 to 153 atoms): 1,188 to 1,540 s each on 32 vCPUs (AMD EPYC).", "single points of a free atom or molecule in VASP, in several spin states (r²SCAN, HSE06) (1 atoms): 52 s on 16 vCPUs (AMD EPYC)."]}